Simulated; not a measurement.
{"formula": "BaLa2MnSe5", "space_group": "I4/mcm", "property": "Bader charges", "method": {"name": "r²SCAN+rVV10, with Bader's analysis of the density", "program": "our DFT code", "known_error": "In our tests on over 100 crystals, our DFT code's and VASP's mean charges of an element differed by 0.01 e in the median, and by about 0.3 e at most, in perchlorates, where our DFT code's match a calculation with all the electrons."}, "notes": ["A Bader charge is not an oxidation state: in a salt it's usually smaller, and in an alloy it also counts how the atoms share the space.", "Our own script averages the atoms' charges, and gives any maximum of the density on a bond between two like atoms of a non-metal or metalloid to those atoms.", "The remaining notes are on the crystal's structure and ground state.", "Without a U, the gap in r²SCAN+rVV10 of a compound with moments on an open d shell can be several times too narrow.", "r²SCAN+rVV10 can choose the wrong magnetic order, or give one to a crystal that really has none."], "values": {"mean_charges_e": {"Ba": 1.51, "La": 1.82, "Mn": 1.07, "Se": -1.24}, "mean_basin_volumes_Å3": {"Ba": 27.8, "La": 21.3, "Mn": 13.8, "Se": 32.4}}, "structure": {"cell": {"a": 8.274, "c": 14.383}, "sites": [["Ba", "4a", 0, 0, 0.25], ["La", "8h", 0.1591, 0.6591, 0], ["Mn", "4b", 0, 0.5, 0.25], ["Se", "4c", 0, 0, 0], ["Se", "16l", 0.1545, 0.6545, 0.3642]], "relaxed_in": "r²SCAN+rVV10", "starting_structure": "a guess, made by putting other elements into another crystal's structure, and relaxing or resizing it with learned potentials"}, "ground_state": {"method": "r²SCAN+rVV10", "program": "our DFT code", "energy_above_hull_meV_per_atom": 0, "magnetic_order": "antiferromagnetic"}, "run_times": {"this_property": ["Our DFT code, r²SCAN+rVV10 single point with Bader charges (18 atoms, 75 k-points, spin-polarised): 53 s on 16 vCPUs (AMD EPYC)."]}}